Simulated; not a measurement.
{"formula": "BaRhGa2", "space_group": "Cmcm", "property": "Bader charges", "method": {"name": "r²SCAN, with Bader's analysis of the density", "program": "our DFT code", "known_error": "In our tests on over 100 crystals, our DFT code's and VASP's mean charges of an element differed by 0.01 e in the median, and by about 0.3 e at most, in perchlorates, where our DFT code's match a calculation with all the electrons."}, "notes": ["A Bader charge is not an oxidation state: in a salt it's usually smaller, and in an alloy it also counts how the atoms share the space.", "Our own script averages the atoms' charges, and gives any maximum of the density on a bond between two like atoms of a non-metal or metalloid to those atoms.", "Electrons between the atoms, as in an electride, count as an atom's unless the density has a maximum there."], "structure": {"cell": {"a": 4.201, "b": 11.886, "c": 7.405}, "sites": [["Ba", "4c", 0, 0.0457, 0.25], ["Rh", "4c", 0, 0.7868, 0.25], ["Ga", "8f", 0, 0.314, 0.0573]], "relaxed_in": "r²SCAN", "starting_structure": "a guess, made by putting other elements into another crystal's structure, and relaxing or resizing it with learned potentials"}, "values": {"mean_charges_e": {"Ba": 1.19, "Rh": -1.1, "Ga": -0.05}, "mean_basin_volumes_Å3": {"Ba": 27.9, "Rh": 22.8, "Ga": 20.9}}, "ground_state": {"method": "r²SCAN", "program": "our DFT code", "energy_above_hull_meV_per_atom": 55, "magnetic_order": "none"}, "run_times": {"this_property": ["Our DFT code, r²SCAN single point with Bader charges (8 atoms, 540 k-points): 38 s on 4 vCPUs (AMD EPYC)."]}}